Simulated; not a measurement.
{"series": "Ordered monolayers: R = dodecyl; bare rutile SnO₂(110); 4.66 molecules per nm²", "what_changes": "the head", "about": "These values are gathered from the members' own records, and the series may have further members that aren't given here. A pair of members is compared in the methods that have both. The methods disagree on it if two put it in opposite orders, each by more than any stated margin, and it's otherwise too close to tell if one is within that margin. Signs are counted likewise. A percentage is null where the mean size is within the margin. Agreement between methods doesn't show that they're right.", "quantities": [{"quantity": "the energy of the equation, per molecule, in eV", "methods_and_checks": ["Plane-wave PAW DFT in VASP 6.6.1, at 0 K with no vibrations. rev-vdW-DF2 relaxed the structures, and r²SCAN+rVV10, optB88-vdW and BEEF-vdW are single points on those. These calculations missed our marks against measured monolayers, as their changes of work function are off by 69 to 87%, mostly too negative, and their energies are unchecked. A second, harder search of 55 random layers found a packing over 0.1 eV lower for 3 of them, by up to 0.3 eV (16%). It moved their changes of work function, which depend strongly on the packing, by about 0.14 eV (12%) on average, and by up to 1.6 eV."], "members": [{"member": "R–COOH → RCOO* + H*", "note": "Not every molecule has a bond to the face, going by distances. Protons moved as it relaxed. In each cell the molecules have given 1 to the face, where by the equation they give 2. The values are of the relaxed structure.", "rev-vdW-DF2": -2.74, "r²SCAN+rVV10": -3.01, "optB88-vdW": -3.27, "BEEF-vdW": -2.21}, {"member": "R–NH₂ → RNH₂*", "note": "Not every molecule has a bond to the face, going by distances.", "rev-vdW-DF2": -2.21, "r²SCAN+rVV10": -2.35, "optB88-vdW": -2.69, "BEEF-vdW": -1.71}, {"member": "R–OH → RO* + H*", "note": "Protons moved as it relaxed. In each cell the molecules have given 1 to the face, where by the equation they give 2. The values are of the relaxed structure.", "rev-vdW-DF2": -2.26, "r²SCAN+rVV10": -2.47, "optB88-vdW": -2.74, "BEEF-vdW": -1.6}, {"member": "R–PO(OH)₂ → RPO₃H* + H*", "note": "Not every molecule has a bond to the face, going by distances.", "rev-vdW-DF2": -3.45, "r²SCAN+rVV10": -3.8, "optB88-vdW": -4.0, "BEEF-vdW": -2.68}, {"member": "R–SH → RS* + H*", "note": "The layer closes the slab's gap, so electrons pass between the molecules and the slab. These functionals' gaps are too small, so the change of work function may be far off: for a thiol on SnO₂ that transfer made about 1 eV (40%) of it.", "rev-vdW-DF2": -2.14, "r²SCAN+rVV10": -2.33, "optB88-vdW": -2.6, "BEEF-vdW": -1.48}, {"member": "R–SO₃H → RSO₃* + H*", "note": "Not every molecule has a bond to the face, going by distances.", "rev-vdW-DF2": -3.0, "r²SCAN+rVV10": -3.32, "optB88-vdW": -3.54, "BEEF-vdW": -2.4}], "agreement": {"margin": 0.1, "all methods": {"on_each_member's_sign": {"agree": 6, "disagree": 0}, "on_each_pair's_order": {"agree": 13, "disagree": 1, "too_close_to_tell": 1}}, "r²SCAN+rVV10 against rev-vdW-DF2": {"on_each_member's_sign": {"agree": 6, "disagree": 0}, "on_each_pair's_order": {"agree": 13, "disagree": 0, "too_close_to_tell": 2}, "mean_difference": -0.247, "mean_absolute_difference_as_percent_of_the_mean_size": 9.4, "mean_absolute_difference_in_changes_between_members_as_percent_of_their_mean_size": 16.0}, "optB88-vdW against rev-vdW-DF2": {"on_each_member's_sign": {"agree": 6, "disagree": 0}, "on_each_pair's_order": {"agree": 13, "disagree": 0, "too_close_to_tell": 2}, "mean_difference": -0.507, "mean_absolute_difference_as_percent_of_the_mean_size": 19.2, "mean_absolute_difference_in_changes_between_members_as_percent_of_their_mean_size": 7.2}, "BEEF-vdW against rev-vdW-DF2": {"on_each_member's_sign": {"agree": 6, "disagree": 0}, "on_each_pair's_order": {"agree": 13, "disagree": 0, "too_close_to_tell": 2}, "mean_difference": 0.62, "mean_absolute_difference_as_percent_of_the_mean_size": 23.5, "mean_absolute_difference_in_changes_between_members_as_percent_of_their_mean_size": 19.1}}}, {"quantity": "the change of work function, in eV", "methods_and_checks": ["Plane-wave PAW DFT in VASP 6.6.1, at 0 K with no vibrations. rev-vdW-DF2 relaxed the structures, and r²SCAN+rVV10, optB88-vdW and BEEF-vdW are single points on those. These calculations missed our marks against measured monolayers, as their changes of work function are off by 69 to 87%, mostly too negative, and their energies are unchecked. A second, harder search of 55 random layers found a packing over 0.1 eV lower for 3 of them, by up to 0.3 eV (16%). It moved their changes of work function, which depend strongly on the packing, by about 0.14 eV (12%) on average, and by up to 1.6 eV."], "members": [{"member": "R–COOH → RCOO* + H*", "note": "Not every molecule has a bond to the face, going by distances. Protons moved as it relaxed. In each cell the molecules have given 1 to the face, where by the equation they give 2. The values are of the relaxed structure.", "rev-vdW-DF2": -2.12, "r²SCAN+rVV10": -2.19, "optB88-vdW": -2.12, "BEEF-vdW": -2.06}, {"member": "R–NH₂ → RNH₂*", "note": "Not every molecule has a bond to the face, going by distances.", "rev-vdW-DF2": -2.37, "r²SCAN+rVV10": -2.43, "optB88-vdW": -2.38, "BEEF-vdW": -2.34}, {"member": "R–OH → RO* + H*", "note": "Protons moved as it relaxed. In each cell the molecules have given 1 to the face, where by the equation they give 2. The values are of the relaxed structure.", "rev-vdW-DF2": -2.13, "r²SCAN+rVV10": -2.18, "optB88-vdW": -2.13, "BEEF-vdW": -2.08}, {"member": "R–PO(OH)₂ → RPO₃H* + H*", "note": "Not every molecule has a bond to the face, going by distances.", "rev-vdW-DF2": -2.1, "r²SCAN+rVV10": -2.14, "optB88-vdW": -2.09, "BEEF-vdW": -2.03}, {"member": "R–SH → RS* + H*", "note": "The layer closes the slab's gap, so electrons pass between the molecules and the slab. These functionals' gaps are too small, so the change of work function may be far off: for a thiol on SnO₂ that transfer made about 1 eV (40%) of it.", "rev-vdW-DF2": -2.5, "r²SCAN+rVV10": -2.34, "optB88-vdW": -2.5, "BEEF-vdW": -2.34}, {"member": "R–SO₃H → RSO₃* + H*", "note": "Not every molecule has a bond to the face, going by distances.", "rev-vdW-DF2": -1.26, "r²SCAN+rVV10": -1.26, "optB88-vdW": -1.25, "BEEF-vdW": -1.14}], "agreement": {"margin": 0.3, "all methods": {"on_each_member's_sign": {"agree": 6, "disagree": 0}, "on_each_pair's_order": {"agree": 5, "disagree": 0, "too_close_to_tell": 10}}, "r²SCAN+rVV10 against rev-vdW-DF2": {"on_each_member's_sign": {"agree": 6, "disagree": 0}, "on_each_pair's_order": {"agree": 5, "disagree": 0, "too_close_to_tell": 10}, "mean_difference": -0.01, "mean_absolute_difference_as_percent_of_the_mean_size": 3.0, "mean_absolute_difference_in_changes_between_members_as_percent_of_their_mean_size": 19.1}, "optB88-vdW against rev-vdW-DF2": {"on_each_member's_sign": {"agree": 6, "disagree": 0}, "on_each_pair's_order": {"agree": 8, "disagree": 0, "too_close_to_tell": 7}, "mean_difference": 0.00167, "mean_absolute_difference_as_percent_of_the_mean_size": 0.2, "mean_absolute_difference_in_changes_between_members_as_percent_of_their_mean_size": 1.9}, "BEEF-vdW against rev-vdW-DF2": {"on_each_member's_sign": {"agree": 6, "disagree": 0}, "on_each_pair's_order": {"agree": 6, "disagree": 0, "too_close_to_tell": 9}, "mean_difference": 0.0817, "mean_absolute_difference_as_percent_of_the_mean_size": 3.9, "mean_absolute_difference_in_changes_between_members_as_percent_of_their_mean_size": 12.4}}}]}